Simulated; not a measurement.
{"material": "amorphous Al₅₉Si₄₁ oxynitride with 39% N", "family": "silicate, aluminate and oxynitride glasses", "design": {"Al": 59, "Mg": 0, "Sr": 0, "La": 0, "Y": 0, "Sc": 0, "Ta": 0, "Ti": 0, "nitrogen": 39}, "nominal_atomic_percent": {"Al": 24.31, "Si": 16.89, "O": 35.86, "N": 22.93}, "method": "One small cell of this glass, which a learned potential quenched from the melt. r²SCAN in the DFT code relaxed the atoms without spin, in a cell whose volume the potential had set, and HSE06 was run on the result. A gap lies between a cell's highest filled and lowest empty levels at Γ, so tail and defect states count. The formation energy is from the elements' crystals and O₂ and N₂ molecules, with no correction. The quench is many orders of magnitude faster than any real melt's, and the glass has no hydrogen or pores, so a deposited film may be denser or lighter. This composition may crystallise, unmix or lose nitrogen when it is really melted.", "check_against_measurements": "None of these values has been checked against measurements.", "atoms_in_the_cell": {"Al": 19, "N": 19, "O": 28, "Si": 14}, "shows_crystalline_order": false, "formation_energy_ev_per_atom": -2.202, "r2scan_gap_ev": 3.22, "hse06_gap_ev": 4.142, "relaxation": {"converged": true, "steps": 6, "energy_change_ev": -0.075, "largest_force_left_ev_per_angstrom": 0.03}, "structure_from_the_learned_potential": {"cubic_cell_side_angstrom": 9.804, "positions_angstrom": {"Al": [[8.715, 2.16, 2.124], [8.927, 6.999, 5.813], [1.937, 1.766, 1.263], [6.599, 5.24, 6.184], [4.266, 6.307, 1.467], [6.959, 9.361, 2.565], [9.636, 7.487, 2.708], [4.023, 6.466, 5.868], [4.238, 9.493, 0.766], [4.342, 1.147, 5.067], [8.974, 2.359, 6.354], [8.749, 5.93, 8.568], [8.32, 9.103, 7.856], [1.271, 5.886, 0.807], [6.222, 8.529, 5.723], [6.976, 6.66, 3.256], [6.943, 3.532, 4.212], [1.487, 3.775, 8.302], [1.398, 2.847, 5.216]], "N": [[2.8, 5.299, 1.726], [5.376, 0.268, 6.28], [5.728, 0.754, 1.503], [6.026, 8.275, 3.858], [0.544, 8.823, 3.866], [5.072, 4.233, 6.572], [8.743, 6.297, 4.044], [3.373, 7.887, 4.829], [5.633, 2.188, 8.592], [6.076, 3.236, 1.367], [4.149, 8.03, 1.862], [0.871, 5.533, 8.775], [5.302, 2.687, 3.991], [1.111, 4.188, 3.946], [3.137, 2.463, 5.456], [0.889, 7.294, 6.221], [0.57, 1.512, 2.345], [0.13, 1.557, 5.09], [8.166, 1.977, 0.403]], "O": [[9.728, 5.463, 1.856], [6.426, 5.231, 4.363], [0.071, 9.759, 9.558], [5.177, 4.879, 9.265], [8.34, 3.635, 3.098], [7.622, 3.329, 5.809], [4.359, 9.563, 8.851], [4.032, 0.301, 3.585], [6.0, 5.885, 1.755], [3.473, 2.361, 1.776], [6.866, 9.69, 8.573], [3.156, 3.442, 8.425], [8.886, 7.638, 8.554], [8.932, 1.186, 7.707], [3.631, 5.089, 4.498], [0.968, 2.435, 9.505], [5.695, 6.893, 6.274], [1.58, 6.657, 3.596], [7.954, 7.938, 2.158], [8.154, 5.742, 6.876], [2.429, 0.112, 0.72], [0.896, 7.66, 1.169], [7.757, 5.01, 9.66], [1.971, 8.047, 8.691], [0.615, 3.375, 6.833], [7.959, 8.507, 6.162], [3.039, 6.141, 7.234], [8.112, 0.773, 3.177]], "Si": [[0.07, 0.636, 3.727], [9.468, 4.872, 3.363], [4.717, 3.651, 8.182], [4.304, 8.5, 3.504], [6.479, 1.899, 0.287], [2.333, 5.209, 3.369], [1.649, 7.861, 4.768], [5.476, 0.518, 7.963], [4.274, 3.637, 5.17], [1.64, 6.782, 7.684], [4.98, 2.249, 2.303], [9.423, 1.486, 9.255], [6.374, 4.728, 0.596], [1.335, 8.83, 0.127]]}}, "structure_relaxed_by_dft": {"cubic_cell_side_angstrom": 9.804, "positions_angstrom": {"Al": [[8.723, 2.156, 2.124], [8.934, 7.009, 5.807], [1.952, 1.764, 1.284], [6.607, 5.239, 6.184], [4.249, 6.31, 1.471], [6.954, 9.365, 2.569], [9.647, 7.488, 2.708], [4.033, 6.451, 5.893], [4.243, 9.503, 0.769], [4.324, 1.127, 5.065], [8.972, 2.353, 6.358], [8.75, 5.956, 8.572], [8.306, 9.102, 7.854], [1.259, 5.881, 0.794], [6.211, 8.532, 5.721], [6.983, 6.673, 3.263], [6.949, 3.52, 4.23], [1.483, 3.776, 8.289], [1.388, 2.833, 5.215]], "N": [[2.784, 5.295, 1.709], [5.366, 0.268, 6.282], [5.737, 0.767, 1.496], [6.022, 8.274, 3.855], [0.544, 8.821, 3.861], [5.06, 4.242, 6.554], [8.745, 6.307, 4.041], [3.381, 7.869, 4.851], [5.628, 2.193, 8.586], [6.099, 3.244, 1.35], [4.14, 8.033, 1.857], [0.863, 5.535, 8.766], [5.31, 2.678, 3.992], [1.106, 4.183, 3.948], [3.13, 2.458, 5.452], [0.896, 7.292, 6.22], [0.584, 1.534, 2.369], [0.124, 1.541, 5.101], [8.176, 1.968, 0.401]], "O": [[9.724, 5.466, 1.859], [6.442, 5.227, 4.355], [0.086, 9.751, 9.583], [5.175, 4.882, 9.254], [8.341, 3.63, 3.11], [7.616, 3.332, 5.829], [4.357, 9.588, 8.857], [3.991, 0.287, 3.58], [5.98, 5.896, 1.735], [3.486, 2.378, 1.781], [6.85, 9.682, 8.571], [3.15, 3.444, 8.405], [8.885, 7.654, 8.564], [8.949, 1.176, 7.719], [3.627, 5.077, 4.463], [0.97, 2.445, 9.512], [5.706, 6.883, 6.271], [1.581, 6.66, 3.574], [7.952, 7.938, 2.164], [8.157, 5.756, 6.88], [2.432, 0.105, 0.741], [0.907, 7.649, 1.166], [7.754, 5.028, 9.664], [1.986, 8.036, 8.694], [0.6, 3.388, 6.83], [7.954, 8.507, 6.166], [3.046, 6.132, 7.259], [8.127, 0.767, 3.18]], "Si": [[0.064, 0.63, 3.733], [9.463, 4.873, 3.374], [4.711, 3.653, 8.17], [4.297, 8.491, 3.514], [6.487, 1.91, 0.272], [2.318, 5.206, 3.359], [1.652, 7.845, 4.759], [5.472, 0.522, 7.954], [4.264, 3.63, 5.15], [1.642, 6.781, 7.681], [5.001, 2.267, 2.296], [9.442, 1.47, 9.263], [6.366, 4.741, 0.587], [1.352, 8.823, 0.134]]}}, "run_times": ["a learned potential's quench at 7 K/ps in LAMMPS, 4 melts to a run, 4 runs (398 atoms): 4,699 to 4,838 s each on 4 vCPUs (AMD EPYC).", "a learned potential's quench of 6 small cells in LAMMPS (80 atoms): 304 s on 4 vCPUs (AMD EPYC).", "r²SCAN relaxation, 6 runs (78 to 80 atoms): 16 to 49 s each on 16 vCPUs (AMD EPYC, Intel Xeon).", "r²SCAN single point, 6 runs (78 to 80 atoms): 6 to 10 s each on 16 vCPUs (AMD EPYC, Intel Xeon).", "HSE06 single point, 6 runs (78 to 80 atoms): 19 to 32 s each on 16 vCPUs (AMD EPYC, Intel Xeon)."]}